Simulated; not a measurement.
{"property": "cleavage with guests", "host": "RuAl", "host_structure": "B2", "plane": "(1 1 0)", "guest": "Ti on Ru sites", "coverage": "1.99 per nm², which is 1 in 4 of the plane's own cells", "series": ["The cleavage of B2 RuAl on (1 1 0), with guests on Ru sites, 1 in 4 cells", "The cleavage of B2 RuAl on (1 1 0), with Ti on Ru sites"], "definition": "The guests lie in an ordered sheet at the cut. The work of separation is the energy to part the crystal at a cut, per unit area, and so is the sum of the two new faces' energies. The rigid one moves the two sides apart with no atom relaxed, and the traction is its slope with the opening. The relaxed work's change for each guest is the guest's energy on the new face less that in the crystal, which is the segregation energy in Rice and Wang's theory of embrittlement. A negative one weakens the crystal. The number of guests is fixed, as in a fast fracture, and every cell is neutral. The relaxed work takes them from their lowest form in the crystal to their lowest on a face, and the rigid one parts the crystal as it has relaxed around them. The rigid values are those of one cut. The cut one layer further along, or one that leaves the guests on the other half, can be weaker. Other defects of the same atoms in the crystal, such as an interstitial guest beside a vacancy, weren't searched, and may be lower. The z axis is the plane's normal, so a slab's upper face is (1 1 0).", "method": "r²SCAN in VASP 6.6.1 (a patched build), on 56 sites that are 14.8 Å thick, in a cell of 7.30 × 7.30 Å at 71°, with about 12.5 Å of vacuum once they're apart. The learned potential PET-MAD ranked the plane's cuts, of which r²SCAN's lowest was taken, and searched the clean faces for a reconstruction in this cell. It then relaxed the guest from the faces' outermost Ru sites, and from each sort of Ru site in the crystal, in 23 relaxations. r²SCAN relaxed the lowest forms, and every value and structure here is DFT's. In the crystal the plane's lattice and the cell's lean were held, and its height relaxed on the coarser mesh, so the traction at no opening isn't quite zero. Moments were tried with the guest in the crystal. In the guest's relaxations, the host's own atoms were given moments only on a face whose clean form has some. Proposed forms in which a layer peels off were left out, since in a metastable crystal they begin another phase. So were clean faces on which the search's heat or hard shakes had put an atom on another element's site, or sunk one metal below another, which takes diffusion. The slab's middle, with 8 of its atoms, was held as in the crystal. The rest was relaxed on 12 k-points, and the energy is on 32 k-points, with Methfessel–Paxton smearing of 0.2 eV and, where its faces differ, a dipole correction. A relaxation had that only if the slab has a gap and its two vacuum levels differ by over 1 eV. The closed cell has the same points in the plane, and its cut was opened by lengthening its third vector, with fewer points along that as it opens, which can move the curve's tail by up to 3% of the work. All values are from plane waves to 600 eV and the PAW datasets Ru_sv_GW, Al and Ti_sv_GW. Stresses were corrected for the basis's Pulay stress. Moments, parallel on each face, were tried on any d elements among the atoms that lose bonds. A magnetic state is given if it's over 4 meV lower, so where moments are just setting in, a traction can be too high by a few per cent of the peak. PBEsol, RPBE and r²SCAN+rVV10 repeated the key energies, and the traction at r²SCAN's peak, as single points on its structures, strained to their own lattices, but for r²SCAN+rVV10, which is on r²SCAN's. The other functionals had the starting moments of r²SCAN's magnetic states, and tried no others. Bader's charges are from critic2. Neighbours are listed out to 3.15 Å, or to 1.22 times the nearest one's distance if that is more, and gaps are those on the k-mesh. There is no spin–orbit coupling, zero-point motion or temperature.", "known_errors": "Values of this sort haven't been checked against measurements. In a few tests, a finer k-mesh, a thicker slab or single points in a second code, our DFT code, moved a guest's change in the relaxed work by about 0.01 eV, or under 1% of its cell's work. A harder search of 9 random cases moved none by over 0.01 eV. Those forms are included, but a face, or a guest on a site, may have a lower one too. The changes in the rigid work and the traction depend far more on the guest's form, and on how it lies to the cut: with N in AlN, two equally low forms give the first as 0.0 and −1.0 eV. ", "doubts": ["Some of these results are doubtful; see the notes after them."], "change_in_the_relaxed_work_eV_per_guest": {"r2SCAN": -0.53, "PBEsol": -0.72, "RPBE": -0.54, "r2SCAN+rVV10": -0.59}, "agreement_on_that_change": "The methods agree on the sign. They span 0.19 eV, or 32% of their mean size.", "change_in_the_relaxed_work_percent": {"r2SCAN": -3.5, "PBEsol": -4.5, "RPBE": -4.1, "r2SCAN+rVV10": -3.5}, "change_in_the_rigid_work_eV_per_guest": {"r2SCAN": -0.15, "PBEsol": -0.23, "RPBE": -0.14, "r2SCAN+rVV10": -0.2}, "change_in_the_peak_traction_percent": {"r2SCAN": -4.2, "PBEsol": -3.3, "RPBE": -3.2, "r2SCAN+rVV10": -4.1}, "agreement_on_the_traction's_change": "The methods agree on the sign. They span 1 percentage points, or 27% of their mean size.", "relaxed_work_of_separation_J_per_m2": {"with_guests": {"r2SCAN": 4.7, "PBEsol": 4.83, "RPBE": 3.95, "r2SCAN+rVV10": 5.25}, "clean": {"r2SCAN": 4.87, "PBEsol": 5.06, "RPBE": 4.12, "r2SCAN+rVV10": 5.44}}, "peak_traction_GPa": {"with_guests": {"r2SCAN": 33.9, "PBEsol": 33.7, "RPBE": 29.1, "r2SCAN+rVV10": 35.1}, "clean": {"r2SCAN": 35.3, "PBEsol": 34.9, "RPBE": 30.1, "r2SCAN+rVV10": 36.6}}, "cut": {"bonds_broken_in_the_cell": "16 Ru–Al of 2.58 Å, 8 Ru–Ru of 2.98 Å, 8 Al–Al of 2.98 Å", "outermost_atoms": "4 Ru + 4 Al on both faces", "gap_between_its_atomic_planes_ang": 2.11}, "perfect_crystal_r2SCAN": {"space_group": "Pm-3m (221)", "conventional_cell_to_which_the_indices_refer": {"a_ang": 2.981}, "atoms": [{"element": "Ru", "neighbours_ang": "8 Al at 2.582, 6 Ru at 2.981", "bader_charge_e": -2.05}, {"element": "Al", "neighbours_ang": "8 Ru at 2.582, 6 Al at 2.981", "bader_charge_e": 2.05}]}, "guest_in_the_crystal_r2SCAN": {"distance_from_the_cut's_middle_ang": 1.06, "neighbours_ang": "8 Al at 2.765, 2 Ru at 2.767, 2 Ru at 2.841, 2 Ru at 2.851", "bader_charge_e": 1.22, "expansion_along_the_normal_ang": 0.07, "starts_on_the_coarser_mesh": [{"start": "one of the search's", "ended": "as the one given"}], "structure": {"cell_ang": [[5.962, -4.216, 0.0], [5.962, 4.216, 0.0], [0.0, -2.108, 14.822]], "atoms_ang": ["Ru 0.000 2.014 0.946", "Al -1.567 -0.003 1.216", "Ru 0.000 4.213 3.173", "Al -1.477 2.097 3.152", "Ru 0.000 6.321 5.284", "Al -1.468 4.218 5.322", "Ru 0.000 8.434 7.420", "Al -1.483 6.325 7.390", "Ru 0.000 10.542 9.532", "Al -1.476 8.424 9.548", "Ru 0.000 12.741 11.759", "Al -1.487 10.540 11.643", "Al -1.588 12.489 13.766", "Ru 2.980 2.107 1.073", "Al 1.567 -0.003 1.216", "Ru 2.943 4.214 3.239", "Al 1.477 2.097 3.152", "Ru 2.984 6.323 5.285", "Al 1.468 4.218 5.322", "Ru 2.984 8.432 7.420", "Al 1.483 6.325 7.390", "Ru 2.943 10.541 9.466", "Al 1.476 8.424 9.548", "Ru 2.980 12.648 11.632", "Al 1.487 10.540 11.643", "Ru 2.767 14.755 13.763", "Al 1.588 12.489 13.766", "Ru 5.962 2.196 0.954", "Al 4.475 -0.001 1.062", "Ru 5.962 4.215 3.210", "Al 4.486 2.115 3.156", "Ru 5.962 6.327 5.274", "Al 4.479 4.214 5.315", "Ru 5.962 8.428 7.430", "Al 4.494 6.322 7.383", "Ru 5.962 10.540 9.494", "Al 4.485 8.442 9.552", "Ru 5.962 12.559 11.750", "Al 4.395 10.543 11.488", "Ru 5.962 14.755 13.763", "Al 4.374 12.805 13.760", "Ru 8.944 2.107 1.073", "Al 7.449 -0.001 1.062", "Ru 8.981 4.214 3.239", "Al 7.438 2.115 3.156", "Ru 8.940 6.323 5.285", "Al 7.445 4.214 5.315", "Ru 8.940 8.432 7.420", "Al 7.430 6.322 7.383", "Ru 8.981 10.541 9.466", "Al 7.439 8.442 9.552", "Ru 8.944 12.648 11.632", "Al 7.529 10.543 11.488", "Ru 9.157 14.755 13.763", "Al 7.550 12.805 13.760", "Ti 0.000 14.755 13.763"]}}, "guest_on_a_face_r2SCAN": {"face": "upper", "height_over_the_host's_outermost_atom_ang": -0.2, "neighbours_ang": "1 Ru at 2.435, 2 Al at 2.705, 2 Ru at 2.722, 2 Al at 2.796, 2 Al at 2.840, 1 Ru at 2.926", "bader_charge_e": 1.2, "moment_muB": 0.02, "work_function_eV": {"upper_face": 4.6, "lower_face": 4.79}, "moment_muB_per_cell": 1.82, "starts_on_the_coarser_mesh": [{"start": "one of the search's", "ended": "as the one given"}, {"start": "one of the search's", "energy_eV": 0.0}], "structure": {"cell_ang": [[5.962, -4.216, 0.0], [5.962, 4.216, 0.0], [0.0, 0.0, 25.1]], "atoms_ang": ["Ru 0.000 2.109 6.252", "Al -1.491 0.005 6.291", "Ru 0.000 4.214 8.368", "Al -1.489 2.105 8.353", "Ru 0.000 6.322 10.466", "Al -1.487 4.217 10.469", "Ru 0.000 8.431 12.574", "Al -1.490 6.324 12.574", "Ru 0.000 10.536 14.697", "Al -1.471 8.415 14.712", "Ru 0.000 12.708 16.890", "Al -1.472 10.528 16.817", "Al -1.562 12.541 18.891", "Ru 2.990 2.107 6.260", "Al 1.492 0.005 6.291", "Ru 2.981 4.213 8.373", "Al 1.490 2.105 8.353", "Ru 2.985 6.322 10.459", "Al 1.487 4.217 10.469", "Ru 2.981 8.431 12.574", "Al 1.491 6.324 12.574", "Ru 2.937 10.536 14.655", "Al 1.471 8.415 14.712", "Ru 3.013 12.629 16.801", "Al 1.473 10.528 16.817", "Ru 2.721 14.842 18.890", "Al 1.563 12.541 18.891", "Ru 5.962 2.108 6.263", "Al 4.471 -0.005 6.290", "Ru 5.962 4.211 8.369", "Al 4.474 2.105 8.365", "Ru 5.962 6.322 10.453", "Al 4.475 4.212 10.468", "Ru 5.962 8.431 12.574", "Al 4.472 6.324 12.574", "Ru 5.962 10.542 14.675", "Al 4.477 8.436 14.706", "Ru 5.962 12.431 17.104", "Al 4.381 10.475 16.630", "Ru 5.962 14.778 18.928", "Al 4.291 12.929 19.016", "Ru 8.935 2.107 6.260", "Al 7.454 -0.005 6.290", "Ru 8.943 4.213 8.373", "Al 7.450 2.105 8.365", "Ru 8.940 6.322 10.459", "Al 7.450 4.212 10.468", "Ru 8.943 8.431 12.574", "Al 7.453 6.324 12.574", "Ru 8.987 10.536 14.655", "Al 7.447 8.436 14.706", "Ru 8.911 12.629 16.801", "Al 7.544 10.475 16.630", "Ru 9.204 14.842 18.890", "Al 7.633 12.929 19.016", "Ti 0.000 14.912 18.814"]}}, "clean_slab_r2SCAN": {"work_function_eV": 4.8, "moment_muB_per_cell": 2.61, "largest_move_from_the_crystal's_sites_ang": 0.04}, "rigid_opening_with_guests_r2SCAN": {"columns": ["opening_ang", "energy_J_per_m2", "traction_GPa", "largest_moment_muB"], "rows": ["0 | 0.0 | 0.01 | –", "0.25 | 0.369 | 25.9 | –", "0.45 | 0.97 | 33.0 | 0.23", "0.56 | 1.338 | 33.9 | 0.33", "0.65 | 1.641 | 33.5 | 0.38", "0.9 | 2.428 | 29.1 | 0.47", "1.4 | 3.571 | 17.1 | 0.49", "2.2 | 4.425 | 6.06 | 0.45", "apart | 4.827 | – | 0.45"]}, "rigid_opening_clean_r2SCAN": {"columns": ["opening_ang", "energy_J_per_m2", "traction_GPa", "largest_moment_muB"], "rows": ["0 | 0.0 | 0.04 | –", "0.25 | 0.389 | 27.1 | –", "0.45 | 1.019 | 34.6 | –", "0.53 | 1.299 | 35.3 | –", "0.65 | 1.712 | 34.2 | 0.27", "0.9 | 2.511 | 29.4 | 0.34", "1.4 | 3.653 | 16.9 | 0.35", "2.2 | 4.492 | 5.88 | 0.33", "apart | 4.876 | – | 0.32"]}, "notes_on_the_results": {"doubts": ["From either of two starts, a single point for PBEsol's value kept under half the moments of the state that it repeats, so it may be another magnetic state's.", "From either of two starts, a single point for RPBE's value kept under half the moments of the state that it repeats, so it may be another magnetic state's.", "r²SCAN gave the host's atoms at the faces moments of up to 0.45 μB, though the crystal isn't a magnet. It tends to overstate metals' magnetism."]}, "run_times": ["r²SCAN relaxation of the crystal, in VASP (2 atoms): 242 s on 16 vCPUs (AMD EPYC).", "a search of cuts and their faces on the learned potential PET-MAD (14 atoms): 96 s on 16 vCPUs (AMD EPYC).", "r²SCAN relaxation of a slab, in VASP, 2 runs (14 atoms): 678 to 755 s each on 16 vCPUs (AMD EPYC, Intel Xeon).", "r²SCAN relaxation of a slab, from a shake, in VASP (14 atoms): 1,520 s on 16 vCPUs (AMD EPYC).", "a search of faces in a wider cell on the learned potential PET-MAD (56 atoms): 302 s on 16 vCPUs (AMD EPYC).", "r²SCAN relaxation of a slab, in VASP, 4 runs (56 atoms): 4,438 to 10,261 s each on 32 vCPUs (AMD EPYC, Intel Xeon).", "r²SCAN relaxation of a slab, from a shake, in VASP (56 atoms): 13,866 s on 32 vCPUs (AMD EPYC).", "a search of a guest's sites on the learned potential PET-MAD (56 atoms): 128 s on 16 vCPUs (AMD EPYC).", "r²SCAN single point of the closed cell, in VASP, 3 runs (56 atoms): 1,090 to 2,026 s each on 32 vCPUs (AMD EPYC).", "r²SCAN single point of a slab, in VASP, 6 runs (56 atoms): 4,129 to 11,753 s each on 32 vCPUs (AMD EPYC, Intel Xeon).", "r²SCAN single point of a partly opened cut, in VASP, 14 runs (56 atoms): 2,197 to 9,439 s each on 32 vCPUs (AMD EPYC, Intel Xeon).", "PBEsol relaxation of the crystal, in VASP (2 atoms): 28 s on 16 vCPUs (AMD EPYC).", "PBEsol single point of the closed cell, in VASP, 2 runs (56 atoms): 920 to 1,410 s each on 32 vCPUs (AMD EPYC, Intel Xeon).", "PBEsol single point of a slab, in VASP, 8 runs (56 atoms): 2,849 to 6,139 s each on 32 vCPUs (AMD EPYC, Intel Xeon).", "PBEsol single point of a partly opened cut, in VASP, 3 runs (56 atoms): 1,486 to 4,419 s each on 32 vCPUs (AMD EPYC, Intel Xeon).", "RPBE relaxation of the crystal, in VASP (2 atoms): 31 s on 16 vCPUs (AMD EPYC).", "RPBE single point of the closed cell, in VASP, 2 runs (56 atoms): 760 to 1,291 s each on 32 vCPUs (AMD EPYC, Intel Xeon).", "RPBE single point of a slab, in VASP, 8 runs (56 atoms): 4,161 to 8,494 s each on 32 vCPUs (AMD EPYC, Intel Xeon).", "RPBE single point of a partly opened cut, in VASP, 3 runs (56 atoms): 1,496 to 6,683 s each on 32 vCPUs (AMD EPYC).", "r²SCAN+rVV10 single point of the closed cell, in VASP, 2 runs (56 atoms): 1,664 to 1,974 s each on 32 vCPUs (Intel Xeon).", "r²SCAN+rVV10 single point of a slab, in VASP, 6 runs (56 atoms): 3,779 to 12,557 s each on 32 vCPUs (AMD EPYC, Intel Xeon).", "r²SCAN+rVV10 single point of a partly opened cut, in VASP, 2 runs (56 atoms): 1,692 to 3,650 s each on 32 vCPUs (AMD EPYC, Intel Xeon).", "r²SCAN relaxation of the crystal with its guest, in VASP (56 atoms): 3,430 s on 32 vCPUs (Intel Xeon).", "r²SCAN trial of moments, in VASP (56 atoms): 2,705 s on 32 vCPUs (AMD EPYC)."]}